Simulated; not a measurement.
{"series": "Thermal ALD from Ni(CH2CHCH2)2 and SiH4", "what_changes": "the film or its face", "about": "These values are gathered from the members' own records, and the series may have further members that aren't given here. A pair of members is compared in the methods that have both. The methods disagree on it if two put it in opposite orders, each by more than any stated margin, and it's otherwise too close to tell if one is within that margin. Signs are counted likewise. A percentage is null where the mean size is within the margin. Agreement between methods doesn't show that they're right.", "quantities": [{"quantity": "the lowest temperature at which the precursor by itself goes on depositing its metal, or a carbide, nitride, oxide or phosphide of it, in K", "methods_and_checks": ["Our own mean-field simulations of thermal ALD on one face of the film, every 25 °C from 50 to 650 °C, with rate constants from plane-wave DFT: rev-vdW-DF2's structures and vibrations, and each functional's single points. Doses are 10 Pa of the precursor for 2 s and 100 Pa of each co-reactant for 10 s. optB88-vdW is close kin to rev-vdW-DF2, and RPBE has no dispersion, which can give a molecule a false barrier to landing. The model has only the film's own surface and buries free carbon only where a quantity says so, so it can miss the decomposition that ends a real window. It assumes that by-products never return, so that an uphill cycle can run, that a dose of Si or B limits itself, and that just one layer of a compound film can react in a cycle, and mixes freely. It also assumes that H and a co-reactant's own species don't crowd the precursor's, though in DFT's layers they do. Many windows rest on that, so a note gives rev-vdW-DF2's value with shared crowding where it differs. Each cycle has its own list of steps, whose choice can change a carbon-bearing precursor's growth hundreds of times, and decide whether there is any. A full layer can jam, since a step's products need their whole size in it, which can give a false lack of growth. Growth can be very sensitive to those sizes: making one residue 7% smaller cut one cycle's a hundredfold, and giving fragments that differ only in H their own sizes, in place of one, moved some onsets by over 200 K, in several functionals alike. Growth counts as the film's where it's near its composition, the precursor doesn't go on depositing with its residues, and no one foreign solid stays favoured, with over one atom a nm² of its foreign elements on the face, through all the doses (in unlimited growth, the precursor's) of the last cycle, or of most of the last ones where they swing. One usually is after some dose, so a real film may be impure. Growth doesn't count as self-limited where a longer dose of the precursor, or of a co-reactant with Al or Zn, was found to raise the deposit steeply, to several layers. All four functionals put every checked deposition from a halide, a carbonyl or RuO4 too far uphill, by about half of its enthalpy's mean size, so a lack of growth, or etching, may be false even where they agree. This model missed our pass mark against published processes (70% of each outcome right, and temperatures within 50 K, better than guessing their median and 75% in order). So did an earlier version, whose cases guided its changes. It ran at its own doses, on flat faces, and is fitted to no case, but wasn't built blind to any. Growth counted, self-limited or not, at any temperature that the paper tried, unless one foreign solid stayed favoured. The figures are rev-vdW-DF2's. Its new cases are too few for a pass. Of 6 processes that grew the metal, it grew it in 3, but all of those are just old cases with one more dose. In 6 that grew an oxide or a nitride, it grew no metal, but nothing else either. For 7 precursors, its temperatures of decomposition were a mean 219 K from the published ones (42% of the absolute temperature; +162 K with its sign), or 120 K (23%; +40 K) if their carbon can become graphite, against 85 K for guessing their median. Many of the published ones are only upper bounds, and one is disputed. On the old cases, which are no test of the changes, it grew the metal in 19 of the 24 that did (RPBE in 4, and rev-vdW-DF2 in 2 if every adsorbate crowds every other), and wrongly in 3 of the 11 that didn't. It was off by 78 K (16%; +58 K) in 18 lowest reported temperatures of growth, against 47 K for guessing, and by 267 K (50%; +255 K) in 8 of decomposition, or 126 K (24%; +37 K) with graphite, against 86 K. Temperatures outside 50 to 650 °C count as those ends, and without graphite 9 of the 15 precursors didn't decompose below 650 °C. Most of the processes that grew the metal burn the ligands of Ru, Rh or Ir, and none confirms the model's growth from a chloride, or of a silicide or an aluminide. The model also missed our pass mark on published processes for Co, Cu, Ni, Pt, W and four nitrides, with no silicide or aluminide among them. They were listed beforehand, but the model was then changed after runs on closely related cycles, and a few weren't calculated. In rev-vdW-DF2 it grew the metal in 13 of 15 that did (7 if every adsorbate crowds every other, and 4 in RPBE), though two of those were only a Cu precursor's own decomposition. The count stayed at 13 until more of nitrogen's steps were added, which made it 14, but that came after these results had been seen, so the gain is no test. It grew the metal in just 2 of 12 more that had been set aside as poorer tests. It grew a conducting nitride in 2 of 10 that did, and only from 450 °C. Of 28 that gave an oxide, another nitride or nothing, it wrongly grew the conductor in 11 (4 with that crowding), and nothing in 14. With O₂ or O₃ as the only co-reactant, all 12 processes of Co, Cu, Ni and W really gave oxides, but it gave the metal in 7. It was off by a mean 122 K (23% of the absolute temperature; +89 K with its sign) in 11 lowest reported temperatures of growth, most of all on the nitrides, against 79 K for guessing their median. In 11 temperatures of decomposition, many only bounds and none on Cu or Ni, it was off by 264 K (51%; +264 K), or 135 K (26%; +84 K) with graphite, against 66 K. Those figures count as 650 °C the 2 that didn't grow below that, and the 7 that didn't decompose (1 with graphite)."], "members": [{"member": "NiSi(010)", "note": "With shared crowding, 523 K. Any metal from the precursor by itself grows at this compound face's rates, though it would soon cover the face, so such growth may be false. As the precursor lands, a ligand already lets go of much of its hold on the metal, so its binding includes that, and its first barriers aren't those of the whole molecule. Whether a search finds such a form is partly chance, and can make similar precursors' binding differ by over 2 eV. The precursor's carbon has no sink in the model's main runs, so any that stays shuts the face, and limits the growth by assumption. A lack of deposition by the precursor alone, or a window's upper end, is therefore no sign that it's stable. In the other limit, if its carbon can also become graphite with no barrier, which may be too easy, the precursor alone first goes on depositing at 150 °C in rev-vdW-DF2. Only bare C atoms and chains become graphite, so any other fragments can jam the face, and delay that by over 100 K. Near or below the simulated amounts of Ni*, DFT's layers rebuild the face or react, so their saturation is unsure, and a real face may go on reacting.", "rev-vdW-DF2": 448.0, "r²SCAN+rVV10": 498.0, "optB88-vdW": 473.0, "RPBE": 473.0}, {"member": "NiSi(111)", "note": "With shared crowding, 673 K. Any metal from the precursor by itself grows at this compound face's rates, though it would soon cover the face, so such growth may be false. The precursor's carbon has no sink in the model's main runs, so any that stays shuts the face, and limits the growth by assumption. A lack of deposition by the precursor alone, or a window's upper end, is therefore no sign that it's stable. In the other limit, if its carbon can also become graphite with no barrier, which may be too easy, the precursor alone first goes on depositing at 325 °C in rev-vdW-DF2. Only bare C atoms and chains become graphite, so any other fragments can jam the face, and delay that by over 100 K.", "rev-vdW-DF2": 573.0, "r²SCAN+rVV10": 598.0, "optB88-vdW": 598.0, "RPBE": 648.0}, {"member": "NiSi₂(111)", "note": "With shared crowding, 548 K. Any metal from the precursor by itself grows at this compound face's rates, though it would soon cover the face, so such growth may be false. The precursor's carbon has no sink in the model's main runs, so any that stays shuts the face, and limits the growth by assumption. A lack of deposition by the precursor alone, or a window's upper end, is therefore no sign that it's stable. In the other limit, if its carbon can also become graphite with no barrier, which may be too easy, the precursor alone first goes on depositing at 250 °C in rev-vdW-DF2. Only bare C atoms and chains become graphite, so any other fragments can jam the face, and delay that by over 100 K. Near or below the simulated amounts of Ni* and CH2CHCH2*, DFT's layers rebuild the face or react, so their saturation is unsure, and a real face may go on reacting.", "rev-vdW-DF2": 523.0, "r²SCAN+rVV10": 523.0, "optB88-vdW": 523.0, "RPBE": 498.0}, {"member": "δ-Ni₂Si(100)", "note": "With shared crowding, 323 K. Any metal from the precursor by itself grows at this compound face's rates, though it would soon cover the face, so such growth may be false. As the precursor lands, a ligand already lets go of much of its hold on the metal, so its binding includes that, and its first barriers aren't those of the whole molecule. Whether a search finds such a form is partly chance, and can make similar precursors' binding differ by over 2 eV. The precursor's carbon has no sink in the model's main runs, so any that stays shuts the face, and limits the growth by assumption. A lack of deposition by the precursor alone, or a window's upper end, is therefore no sign that it's stable. In the other limit, if its carbon can also become graphite with no barrier, which may be too easy, the precursor alone first goes on depositing at 125 °C in rev-vdW-DF2. Only bare C atoms and chains become graphite, so any other fragments can jam the face, and delay that by over 100 K.", "rev-vdW-DF2": 398.0, "r²SCAN+rVV10": 423.0, "optB88-vdW": 398.0, "RPBE": 373.0}], "agreement": {"margin": 25.0, "all methods but RPBE": {"on_each_member's_sign": {"agree": 4, "disagree": 0}, "on_each_pair's_order": {"agree": 5, "disagree": 0, "too_close_to_tell": 1}}, "all methods": {"on_each_member's_sign": {"agree": 4, "disagree": 0}, "on_each_pair's_order": {"agree": 5, "disagree": 0, "too_close_to_tell": 1}}, "r²SCAN+rVV10 against rev-vdW-DF2": {"on_each_member's_sign": {"agree": 4, "disagree": 0}, "on_each_pair's_order": {"agree": 5, "disagree": 0, "too_close_to_tell": 1}, "mean_difference": 25.0, "mean_absolute_difference_as_percent_of_the_mean_size": 5.1, "mean_absolute_difference_in_changes_between_members_as_percent_of_their_mean_size": 25.0}, "optB88-vdW against rev-vdW-DF2": {"on_each_member's_sign": {"agree": 4, "disagree": 0}, "on_each_pair's_order": {"agree": 6, "disagree": 0}, "mean_difference": 12.5, "mean_absolute_difference_as_percent_of_the_mean_size": 2.6, "mean_absolute_difference_in_changes_between_members_as_percent_of_their_mean_size": 16.7}, "RPBE against rev-vdW-DF2": {"on_each_member's_sign": {"agree": 4, "disagree": 0}, "on_each_pair's_order": {"agree": 5, "disagree": 0, "too_close_to_tell": 1}, "mean_difference": 12.5, "mean_absolute_difference_as_percent_of_the_mean_size": 7.7, "mean_absolute_difference_in_changes_between_members_as_percent_of_their_mean_size": 58.3}}}, {"quantity": "the lowest temperature at which one dose of the precursor by itself leaves a C atom a nm² in broken ligands, in K", "methods_and_checks": ["Our own mean-field simulations of thermal ALD on one face of the film, every 25 °C from 50 to 650 °C, with rate constants from plane-wave DFT: rev-vdW-DF2's structures and vibrations, and each functional's single points. Doses are 10 Pa of the precursor for 2 s and 100 Pa of each co-reactant for 10 s. optB88-vdW is close kin to rev-vdW-DF2, and RPBE has no dispersion, which can give a molecule a false barrier to landing. The model has only the film's own surface and buries free carbon only where a quantity says so, so it can miss the decomposition that ends a real window. It assumes that by-products never return, so that an uphill cycle can run, that a dose of Si or B limits itself, and that just one layer of a compound film can react in a cycle, and mixes freely. It also assumes that H and a co-reactant's own species don't crowd the precursor's, though in DFT's layers they do. Many windows rest on that, so a note gives rev-vdW-DF2's value with shared crowding where it differs. Each cycle has its own list of steps, whose choice can change a carbon-bearing precursor's growth hundreds of times, and decide whether there is any. A full layer can jam, since a step's products need their whole size in it, which can give a false lack of growth. Growth can be very sensitive to those sizes: making one residue 7% smaller cut one cycle's a hundredfold, and giving fragments that differ only in H their own sizes, in place of one, moved some onsets by over 200 K, in several functionals alike. Growth counts as the film's where it's near its composition, the precursor doesn't go on depositing with its residues, and no one foreign solid stays favoured, with over one atom a nm² of its foreign elements on the face, through all the doses (in unlimited growth, the precursor's) of the last cycle, or of most of the last ones where they swing. One usually is after some dose, so a real film may be impure. Growth doesn't count as self-limited where a longer dose of the precursor, or of a co-reactant with Al or Zn, was found to raise the deposit steeply, to several layers. All four functionals put every checked deposition from a halide, a carbonyl or RuO4 too far uphill, by about half of its enthalpy's mean size, so a lack of growth, or etching, may be false even where they agree. This model missed our pass mark against published processes (70% of each outcome right, and temperatures within 50 K, better than guessing their median and 75% in order). So did an earlier version, whose cases guided its changes. It ran at its own doses, on flat faces, and is fitted to no case, but wasn't built blind to any. Growth counted, self-limited or not, at any temperature that the paper tried, unless one foreign solid stayed favoured. The figures are rev-vdW-DF2's. Its new cases are too few for a pass. Of 6 processes that grew the metal, it grew it in 3, but all of those are just old cases with one more dose. In 6 that grew an oxide or a nitride, it grew no metal, but nothing else either. For 7 precursors, its temperatures of decomposition were a mean 219 K from the published ones (42% of the absolute temperature; +162 K with its sign), or 120 K (23%; +40 K) if their carbon can become graphite, against 85 K for guessing their median. Many of the published ones are only upper bounds, and one is disputed. On the old cases, which are no test of the changes, it grew the metal in 19 of the 24 that did (RPBE in 4, and rev-vdW-DF2 in 2 if every adsorbate crowds every other), and wrongly in 3 of the 11 that didn't. It was off by 78 K (16%; +58 K) in 18 lowest reported temperatures of growth, against 47 K for guessing, and by 267 K (50%; +255 K) in 8 of decomposition, or 126 K (24%; +37 K) with graphite, against 86 K. Temperatures outside 50 to 650 °C count as those ends, and without graphite 9 of the 15 precursors didn't decompose below 650 °C. Most of the processes that grew the metal burn the ligands of Ru, Rh or Ir, and none confirms the model's growth from a chloride, or of a silicide or an aluminide. The model also missed our pass mark on published processes for Co, Cu, Ni, Pt, W and four nitrides, with no silicide or aluminide among them. They were listed beforehand, but the model was then changed after runs on closely related cycles, and a few weren't calculated. In rev-vdW-DF2 it grew the metal in 13 of 15 that did (7 if every adsorbate crowds every other, and 4 in RPBE), though two of those were only a Cu precursor's own decomposition. The count stayed at 13 until more of nitrogen's steps were added, which made it 14, but that came after these results had been seen, so the gain is no test. It grew the metal in just 2 of 12 more that had been set aside as poorer tests. It grew a conducting nitride in 2 of 10 that did, and only from 450 °C. Of 28 that gave an oxide, another nitride or nothing, it wrongly grew the conductor in 11 (4 with that crowding), and nothing in 14. With O₂ or O₃ as the only co-reactant, all 12 processes of Co, Cu, Ni and W really gave oxides, but it gave the metal in 7. It was off by a mean 122 K (23% of the absolute temperature; +89 K with its sign) in 11 lowest reported temperatures of growth, most of all on the nitrides, against 79 K for guessing their median. In 11 temperatures of decomposition, many only bounds and none on Cu or Ni, it was off by 264 K (51%; +264 K), or 135 K (26%; +84 K) with graphite, against 66 K. Those figures count as 650 °C the 2 that didn't grow below that, and the 7 that didn't decompose (1 with graphite)."], "members": [{"member": "NiSi(010)", "note": "Perhaps lower in rev-vdW-DF2, r²SCAN+rVV10, optB88-vdW and RPBE. With shared crowding, 373 K. Any metal from the precursor by itself grows at this compound face's rates, though it would soon cover the face, so such growth may be false. As the precursor lands, a ligand already lets go of much of its hold on the metal, so its binding includes that, and its first barriers aren't those of the whole molecule. Whether a search finds such a form is partly chance, and can make similar precursors' binding differ by over 2 eV. The precursor's carbon has no sink in the model's main runs, so any that stays shuts the face, and limits the growth by assumption. A lack of deposition by the precursor alone, or a window's upper end, is therefore no sign that it's stable. In the other limit, if its carbon can also become graphite with no barrier, which may be too easy, the precursor alone first goes on depositing at 150 °C in rev-vdW-DF2. Only bare C atoms and chains become graphite, so any other fragments can jam the face, and delay that by over 100 K. Near or below the simulated amounts of Ni*, DFT's layers rebuild the face or react, so their saturation is unsure, and a real face may go on reacting.", "rev-vdW-DF2": 323.0, "r²SCAN+rVV10": 323.0, "optB88-vdW": 323.0, "RPBE": 323.0}, {"member": "NiSi(111)", "note": "Perhaps lower in rev-vdW-DF2, r²SCAN+rVV10, optB88-vdW and RPBE. With shared crowding, 548 K. Any metal from the precursor by itself grows at this compound face's rates, though it would soon cover the face, so such growth may be false. The precursor's carbon has no sink in the model's main runs, so any that stays shuts the face, and limits the growth by assumption. A lack of deposition by the precursor alone, or a window's upper end, is therefore no sign that it's stable. In the other limit, if its carbon can also become graphite with no barrier, which may be too easy, the precursor alone first goes on depositing at 325 °C in rev-vdW-DF2. Only bare C atoms and chains become graphite, so any other fragments can jam the face, and delay that by over 100 K.", "rev-vdW-DF2": 323.0, "r²SCAN+rVV10": 323.0, "optB88-vdW": 323.0, "RPBE": 323.0}, {"member": "NiSi₂(111)", "note": "Perhaps lower in rev-vdW-DF2, r²SCAN+rVV10, optB88-vdW and RPBE. With shared crowding, 473 K. Any metal from the precursor by itself grows at this compound face's rates, though it would soon cover the face, so such growth may be false. The precursor's carbon has no sink in the model's main runs, so any that stays shuts the face, and limits the growth by assumption. A lack of deposition by the precursor alone, or a window's upper end, is therefore no sign that it's stable. In the other limit, if its carbon can also become graphite with no barrier, which may be too easy, the precursor alone first goes on depositing at 250 °C in rev-vdW-DF2. Only bare C atoms and chains become graphite, so any other fragments can jam the face, and delay that by over 100 K. Near or below the simulated amounts of Ni* and CH2CHCH2*, DFT's layers rebuild the face or react, so their saturation is unsure, and a real face may go on reacting.", "rev-vdW-DF2": 323.0, "r²SCAN+rVV10": 323.0, "optB88-vdW": 323.0, "RPBE": 323.0}, {"member": "δ-Ni₂Si(100)", "note": "Perhaps lower in rev-vdW-DF2, r²SCAN+rVV10, optB88-vdW and RPBE. Any metal from the precursor by itself grows at this compound face's rates, though it would soon cover the face, so such growth may be false. As the precursor lands, a ligand already lets go of much of its hold on the metal, so its binding includes that, and its first barriers aren't those of the whole molecule. Whether a search finds such a form is partly chance, and can make similar precursors' binding differ by over 2 eV. The precursor's carbon has no sink in the model's main runs, so any that stays shuts the face, and limits the growth by assumption. A lack of deposition by the precursor alone, or a window's upper end, is therefore no sign that it's stable. In the other limit, if its carbon can also become graphite with no barrier, which may be too easy, the precursor alone first goes on depositing at 125 °C in rev-vdW-DF2. Only bare C atoms and chains become graphite, so any other fragments can jam the face, and delay that by over 100 K.", "rev-vdW-DF2": 323.0, "r²SCAN+rVV10": 323.0, "optB88-vdW": 323.0, "RPBE": 323.0}], "agreement": {"margin": 25.0, "all methods but RPBE": {"on_each_member's_sign": {"agree": 4, "disagree": 0}, "on_each_pair's_order": {"agree": 0, "disagree": 0, "too_close_to_tell": 6}}, "all methods": {"on_each_member's_sign": {"agree": 4, "disagree": 0}, "on_each_pair's_order": {"agree": 0, "disagree": 0, "too_close_to_tell": 6}}, "r²SCAN+rVV10 against rev-vdW-DF2": {"on_each_member's_sign": {"agree": 4, "disagree": 0}, "on_each_pair's_order": {"agree": 0, "disagree": 0, "too_close_to_tell": 6}, "mean_difference": 0.0, "mean_absolute_difference_as_percent_of_the_mean_size": 0.0, "mean_absolute_difference_in_changes_between_members_as_percent_of_their_mean_size": null}, "optB88-vdW against rev-vdW-DF2": {"on_each_member's_sign": {"agree": 4, "disagree": 0}, "on_each_pair's_order": {"agree": 0, "disagree": 0, "too_close_to_tell": 6}, "mean_difference": 0.0, "mean_absolute_difference_as_percent_of_the_mean_size": 0.0, "mean_absolute_difference_in_changes_between_members_as_percent_of_their_mean_size": null}, "RPBE against rev-vdW-DF2": {"on_each_member's_sign": {"agree": 4, "disagree": 0}, "on_each_pair's_order": {"agree": 0, "disagree": 0, "too_close_to_tell": 6}, "mean_difference": 0.0, "mean_absolute_difference_as_percent_of_the_mean_size": 0.0, "mean_absolute_difference_in_changes_between_members_as_percent_of_their_mean_size": null}}}, {"quantity": "the lowest temperature at which the precursor by itself goes on depositing if its carbon can also become graphite with no barrier, in K", "methods_and_checks": ["Our own mean-field simulations of thermal ALD on one face of the film, every 25 °C from 50 to 650 °C, with rate constants from plane-wave DFT: rev-vdW-DF2's structures and vibrations, and each functional's single points. Doses are 10 Pa of the precursor for 2 s and 100 Pa of each co-reactant for 10 s. optB88-vdW is close kin to rev-vdW-DF2, and RPBE has no dispersion, which can give a molecule a false barrier to landing. The model has only the film's own surface and buries free carbon only where a quantity says so, so it can miss the decomposition that ends a real window. It assumes that by-products never return, so that an uphill cycle can run, that a dose of Si or B limits itself, and that just one layer of a compound film can react in a cycle, and mixes freely. It also assumes that H and a co-reactant's own species don't crowd the precursor's, though in DFT's layers they do. Many windows rest on that, so a note gives rev-vdW-DF2's value with shared crowding where it differs. Each cycle has its own list of steps, whose choice can change a carbon-bearing precursor's growth hundreds of times, and decide whether there is any. A full layer can jam, since a step's products need their whole size in it, which can give a false lack of growth. Growth can be very sensitive to those sizes: making one residue 7% smaller cut one cycle's a hundredfold, and giving fragments that differ only in H their own sizes, in place of one, moved some onsets by over 200 K, in several functionals alike. Growth counts as the film's where it's near its composition, the precursor doesn't go on depositing with its residues, and no one foreign solid stays favoured, with over one atom a nm² of its foreign elements on the face, through all the doses (in unlimited growth, the precursor's) of the last cycle, or of most of the last ones where they swing. One usually is after some dose, so a real film may be impure. Growth doesn't count as self-limited where a longer dose of the precursor, or of a co-reactant with Al or Zn, was found to raise the deposit steeply, to several layers. All four functionals put every checked deposition from a halide, a carbonyl or RuO4 too far uphill, by about half of its enthalpy's mean size, so a lack of growth, or etching, may be false even where they agree. This model missed our pass mark against published processes (70% of each outcome right, and temperatures within 50 K, better than guessing their median and 75% in order). So did an earlier version, whose cases guided its changes. It ran at its own doses, on flat faces, and is fitted to no case, but wasn't built blind to any. Growth counted, self-limited or not, at any temperature that the paper tried, unless one foreign solid stayed favoured. The figures are rev-vdW-DF2's. Its new cases are too few for a pass. Of 6 processes that grew the metal, it grew it in 3, but all of those are just old cases with one more dose. In 6 that grew an oxide or a nitride, it grew no metal, but nothing else either. For 7 precursors, its temperatures of decomposition were a mean 219 K from the published ones (42% of the absolute temperature; +162 K with its sign), or 120 K (23%; +40 K) if their carbon can become graphite, against 85 K for guessing their median. Many of the published ones are only upper bounds, and one is disputed. On the old cases, which are no test of the changes, it grew the metal in 19 of the 24 that did (RPBE in 4, and rev-vdW-DF2 in 2 if every adsorbate crowds every other), and wrongly in 3 of the 11 that didn't. It was off by 78 K (16%; +58 K) in 18 lowest reported temperatures of growth, against 47 K for guessing, and by 267 K (50%; +255 K) in 8 of decomposition, or 126 K (24%; +37 K) with graphite, against 86 K. Temperatures outside 50 to 650 °C count as those ends, and without graphite 9 of the 15 precursors didn't decompose below 650 °C. Most of the processes that grew the metal burn the ligands of Ru, Rh or Ir, and none confirms the model's growth from a chloride, or of a silicide or an aluminide. The model also missed our pass mark on published processes for Co, Cu, Ni, Pt, W and four nitrides, with no silicide or aluminide among them. They were listed beforehand, but the model was then changed after runs on closely related cycles, and a few weren't calculated. In rev-vdW-DF2 it grew the metal in 13 of 15 that did (7 if every adsorbate crowds every other, and 4 in RPBE), though two of those were only a Cu precursor's own decomposition. The count stayed at 13 until more of nitrogen's steps were added, which made it 14, but that came after these results had been seen, so the gain is no test. It grew the metal in just 2 of 12 more that had been set aside as poorer tests. It grew a conducting nitride in 2 of 10 that did, and only from 450 °C. Of 28 that gave an oxide, another nitride or nothing, it wrongly grew the conductor in 11 (4 with that crowding), and nothing in 14. With O₂ or O₃ as the only co-reactant, all 12 processes of Co, Cu, Ni and W really gave oxides, but it gave the metal in 7. It was off by a mean 122 K (23% of the absolute temperature; +89 K with its sign) in 11 lowest reported temperatures of growth, most of all on the nitrides, against 79 K for guessing their median. In 11 temperatures of decomposition, many only bounds and none on Cu or Ni, it was off by 264 K (51%; +264 K), or 135 K (26%; +84 K) with graphite, against 66 K. Those figures count as 650 °C the 2 that didn't grow below that, and the 7 that didn't decompose (1 with graphite)."], "members": [{"member": "NiSi(010)", "note": "With shared crowding, 523 K. Any metal from the precursor by itself grows at this compound face's rates, though it would soon cover the face, so such growth may be false. As the precursor lands, a ligand already lets go of much of its hold on the metal, so its binding includes that, and its first barriers aren't those of the whole molecule. Whether a search finds such a form is partly chance, and can make similar precursors' binding differ by over 2 eV. The precursor's carbon has no sink in the model's main runs, so any that stays shuts the face, and limits the growth by assumption. A lack of deposition by the precursor alone, or a window's upper end, is therefore no sign that it's stable. In the other limit, if its carbon can also become graphite with no barrier, which may be too easy, the precursor alone first goes on depositing at 150 °C in rev-vdW-DF2. Only bare C atoms and chains become graphite, so any other fragments can jam the face, and delay that by over 100 K. Near or below the simulated amounts of Ni*, DFT's layers rebuild the face or react, so their saturation is unsure, and a real face may go on reacting.", "rev-vdW-DF2": 423.0, "r²SCAN+rVV10": 448.0, "optB88-vdW": 423.0, "RPBE": 498.0}, {"member": "NiSi(111)", "note": "With shared crowding, 673 K. Any metal from the precursor by itself grows at this compound face's rates, though it would soon cover the face, so such growth may be false. The precursor's carbon has no sink in the model's main runs, so any that stays shuts the face, and limits the growth by assumption. A lack of deposition by the precursor alone, or a window's upper end, is therefore no sign that it's stable. In the other limit, if its carbon can also become graphite with no barrier, which may be too easy, the precursor alone first goes on depositing at 325 °C in rev-vdW-DF2. Only bare C atoms and chains become graphite, so any other fragments can jam the face, and delay that by over 100 K.", "rev-vdW-DF2": 598.0, "r²SCAN+rVV10": 598.0, "optB88-vdW": 598.0, "RPBE": 623.0}, {"member": "NiSi₂(111)", "note": "With shared crowding, 548 K. Any metal from the precursor by itself grows at this compound face's rates, though it would soon cover the face, so such growth may be false. The precursor's carbon has no sink in the model's main runs, so any that stays shuts the face, and limits the growth by assumption. A lack of deposition by the precursor alone, or a window's upper end, is therefore no sign that it's stable. In the other limit, if its carbon can also become graphite with no barrier, which may be too easy, the precursor alone first goes on depositing at 250 °C in rev-vdW-DF2. Only bare C atoms and chains become graphite, so any other fragments can jam the face, and delay that by over 100 K. Near or below the simulated amounts of Ni* and CH2CHCH2*, DFT's layers rebuild the face or react, so their saturation is unsure, and a real face may go on reacting.", "rev-vdW-DF2": 523.0, "r²SCAN+rVV10": 523.0, "optB88-vdW": 523.0, "RPBE": 498.0}, {"member": "δ-Ni₂Si(100)", "note": "With shared crowding, 323 K. Any metal from the precursor by itself grows at this compound face's rates, though it would soon cover the face, so such growth may be false. As the precursor lands, a ligand already lets go of much of its hold on the metal, so its binding includes that, and its first barriers aren't those of the whole molecule. Whether a search finds such a form is partly chance, and can make similar precursors' binding differ by over 2 eV. The precursor's carbon has no sink in the model's main runs, so any that stays shuts the face, and limits the growth by assumption. A lack of deposition by the precursor alone, or a window's upper end, is therefore no sign that it's stable. In the other limit, if its carbon can also become graphite with no barrier, which may be too easy, the precursor alone first goes on depositing at 125 °C in rev-vdW-DF2. Only bare C atoms and chains become graphite, so any other fragments can jam the face, and delay that by over 100 K.", "rev-vdW-DF2": 398.0, "r²SCAN+rVV10": 423.0, "optB88-vdW": 398.0, "RPBE": 373.0}], "agreement": {"margin": 25.0, "all methods but RPBE": {"on_each_member's_sign": {"agree": 4, "disagree": 0}, "on_each_pair's_order": {"agree": 5, "disagree": 0, "too_close_to_tell": 1}}, "all methods": {"on_each_member's_sign": {"agree": 4, "disagree": 0}, "on_each_pair's_order": {"agree": 4, "disagree": 0, "too_close_to_tell": 2}}, "r²SCAN+rVV10 against rev-vdW-DF2": {"on_each_member's_sign": {"agree": 4, "disagree": 0}, "on_each_pair's_order": {"agree": 5, "disagree": 0, "too_close_to_tell": 1}, "mean_difference": 12.5, "mean_absolute_difference_as_percent_of_the_mean_size": 2.6, "mean_absolute_difference_in_changes_between_members_as_percent_of_their_mean_size": 14.3}, "optB88-vdW against rev-vdW-DF2": {"on_each_member's_sign": {"agree": 4, "disagree": 0}, "on_each_pair's_order": {"agree": 5, "disagree": 0, "too_close_to_tell": 1}, "mean_difference": 0.0, "mean_absolute_difference_as_percent_of_the_mean_size": 0.0, "mean_absolute_difference_in_changes_between_members_as_percent_of_their_mean_size": 0.0}, "RPBE against rev-vdW-DF2": {"on_each_member's_sign": {"agree": 4, "disagree": 0}, "on_each_pair's_order": {"agree": 4, "disagree": 0, "too_close_to_tell": 2}, "mean_difference": 12.5, "mean_absolute_difference_as_percent_of_the_mean_size": 7.7, "mean_absolute_difference_in_changes_between_members_as_percent_of_their_mean_size": 50.0}}}, {"quantity": "the width of the film's window of self-limited growth up to 400 °C, in K (25 for each temperature in it)", "methods_and_checks": ["Our own mean-field simulations of thermal ALD on one face of the film, every 25 °C from 50 to 650 °C, with rate constants from plane-wave DFT: rev-vdW-DF2's structures and vibrations, and each functional's single points. Doses are 10 Pa of the precursor for 2 s and 100 Pa of each co-reactant for 10 s. optB88-vdW is close kin to rev-vdW-DF2, and RPBE has no dispersion, which can give a molecule a false barrier to landing. The model has only the film's own surface and buries free carbon only where a quantity says so, so it can miss the decomposition that ends a real window. It assumes that by-products never return, so that an uphill cycle can run, that a dose of Si or B limits itself, and that just one layer of a compound film can react in a cycle, and mixes freely. It also assumes that H and a co-reactant's own species don't crowd the precursor's, though in DFT's layers they do. Many windows rest on that, so a note gives rev-vdW-DF2's value with shared crowding where it differs. Each cycle has its own list of steps, whose choice can change a carbon-bearing precursor's growth hundreds of times, and decide whether there is any. A full layer can jam, since a step's products need their whole size in it, which can give a false lack of growth. Growth can be very sensitive to those sizes: making one residue 7% smaller cut one cycle's a hundredfold, and giving fragments that differ only in H their own sizes, in place of one, moved some onsets by over 200 K, in several functionals alike. Growth counts as the film's where it's near its composition, the precursor doesn't go on depositing with its residues, and no one foreign solid stays favoured, with over one atom a nm² of its foreign elements on the face, through all the doses (in unlimited growth, the precursor's) of the last cycle, or of most of the last ones where they swing. One usually is after some dose, so a real film may be impure. Growth doesn't count as self-limited where a longer dose of the precursor, or of a co-reactant with Al or Zn, was found to raise the deposit steeply, to several layers. All four functionals put every checked deposition from a halide, a carbonyl or RuO4 too far uphill, by about half of its enthalpy's mean size, so a lack of growth, or etching, may be false even where they agree. This model missed our pass mark against published processes (70% of each outcome right, and temperatures within 50 K, better than guessing their median and 75% in order). So did an earlier version, whose cases guided its changes. It ran at its own doses, on flat faces, and is fitted to no case, but wasn't built blind to any. Growth counted, self-limited or not, at any temperature that the paper tried, unless one foreign solid stayed favoured. The figures are rev-vdW-DF2's. Its new cases are too few for a pass. Of 6 processes that grew the metal, it grew it in 3, but all of those are just old cases with one more dose. In 6 that grew an oxide or a nitride, it grew no metal, but nothing else either. For 7 precursors, its temperatures of decomposition were a mean 219 K from the published ones (42% of the absolute temperature; +162 K with its sign), or 120 K (23%; +40 K) if their carbon can become graphite, against 85 K for guessing their median. Many of the published ones are only upper bounds, and one is disputed. On the old cases, which are no test of the changes, it grew the metal in 19 of the 24 that did (RPBE in 4, and rev-vdW-DF2 in 2 if every adsorbate crowds every other), and wrongly in 3 of the 11 that didn't. It was off by 78 K (16%; +58 K) in 18 lowest reported temperatures of growth, against 47 K for guessing, and by 267 K (50%; +255 K) in 8 of decomposition, or 126 K (24%; +37 K) with graphite, against 86 K. Temperatures outside 50 to 650 °C count as those ends, and without graphite 9 of the 15 precursors didn't decompose below 650 °C. Most of the processes that grew the metal burn the ligands of Ru, Rh or Ir, and none confirms the model's growth from a chloride, or of a silicide or an aluminide. The model also missed our pass mark on published processes for Co, Cu, Ni, Pt, W and four nitrides, with no silicide or aluminide among them. They were listed beforehand, but the model was then changed after runs on closely related cycles, and a few weren't calculated. In rev-vdW-DF2 it grew the metal in 13 of 15 that did (7 if every adsorbate crowds every other, and 4 in RPBE), though two of those were only a Cu precursor's own decomposition. The count stayed at 13 until more of nitrogen's steps were added, which made it 14, but that came after these results had been seen, so the gain is no test. It grew the metal in just 2 of 12 more that had been set aside as poorer tests. It grew a conducting nitride in 2 of 10 that did, and only from 450 °C. Of 28 that gave an oxide, another nitride or nothing, it wrongly grew the conductor in 11 (4 with that crowding), and nothing in 14. With O₂ or O₃ as the only co-reactant, all 12 processes of Co, Cu, Ni and W really gave oxides, but it gave the metal in 7. It was off by a mean 122 K (23% of the absolute temperature; +89 K with its sign) in 11 lowest reported temperatures of growth, most of all on the nitrides, against 79 K for guessing their median. In 11 temperatures of decomposition, many only bounds and none on Cu or Ni, it was off by 264 K (51%; +264 K), or 135 K (26%; +84 K) with graphite, against 66 K. Those figures count as 650 °C the 2 that didn't grow below that, and the 7 that didn't decompose (1 with graphite)."], "members": [{"member": "NiSi(010)", "note": "With shared crowding, 50 K. At 50 °C in r²SCAN+rVV10 the deposit's ratio of Si to Ni is over an eighth off 1, so some or all of it is another silicide or the metal, though it counts as NiSi. Any metal from the precursor by itself grows at this compound face's rates, though it would soon cover the face, so such growth may be false. As the precursor lands, a ligand already lets go of much of its hold on the metal, so its binding includes that, and its first barriers aren't those of the whole molecule. Whether a search finds such a form is partly chance, and can make similar precursors' binding differ by over 2 eV. The precursor's carbon has no sink in the model's main runs, so any that stays shuts the face, and limits the growth by assumption. A lack of deposition by the precursor alone, or a window's upper end, is therefore no sign that it's stable. In the other limit, if its carbon can also become graphite with no barrier, which may be too easy, the precursor alone first goes on depositing at 150 °C in rev-vdW-DF2. Only bare C atoms and chains become graphite, so any other fragments can jam the face, and delay that by over 100 K. Growth counts as self-limited at 300 to 325 °C in RPBE, though it's unlimited at a lower temperature. Only thresholds tell the two apart, so it may still rise in step with the dose. Near or below the simulated amounts of Ni*, DFT's layers rebuild the face or react, so their saturation is unsure, and a real face may go on reacting.", "rev-vdW-DF2": 0.0, "r²SCAN+rVV10": 25.0, "optB88-vdW": 25.0, "RPBE": 25.0}, {"member": "NiSi(111)", "note": "Any metal from the precursor by itself grows at this compound face's rates, though it would soon cover the face, so such growth may be false. The precursor's carbon has no sink in the model's main runs, so any that stays shuts the face, and limits the growth by assumption. A lack of deposition by the precursor alone, or a window's upper end, is therefore no sign that it's stable. In the other limit, if its carbon can also become graphite with no barrier, which may be too easy, the precursor alone first goes on depositing at 325 °C in rev-vdW-DF2. Only bare C atoms and chains become graphite, so any other fragments can jam the face, and delay that by over 100 K. Growth counts as self-limited at 350 to 375 °C in rev-vdW-DF2; 350 °C in r²SCAN+rVV10, but may not be saturated, since at up to 100 K less the deposit rises steeply with a longer dose. In rev-vdW-DF2 at 375 to 400 °C a dose converts or removes nearly all of the main solid in the one layer within reach, so with a deeper reach it might go on.", "rev-vdW-DF2": 0.0, "r²SCAN+rVV10": 0.0, "optB88-vdW": 0.0, "RPBE": 0.0}, {"member": "NiSi₂(111)", "note": "Any metal from the precursor by itself grows at this compound face's rates, though it would soon cover the face, so such growth may be false. The precursor's carbon has no sink in the model's main runs, so any that stays shuts the face, and limits the growth by assumption. A lack of deposition by the precursor alone, or a window's upper end, is therefore no sign that it's stable. In the other limit, if its carbon can also become graphite with no barrier, which may be too easy, the precursor alone first goes on depositing at 250 °C in rev-vdW-DF2. Only bare C atoms and chains become graphite, so any other fragments can jam the face, and delay that by over 100 K. At 225 °C in RPBE, where no growth is given, Ni starts to deposit within 200 more cycles, though perhaps not as the pure film. A functional was run so long at one temperature at most, so growth may start late at others too. Near or below the simulated amounts of Ni* and CH2CHCH2*, DFT's layers rebuild the face or react, so their saturation is unsure, and a real face may go on reacting.", "rev-vdW-DF2": 0.0, "r²SCAN+rVV10": 0.0, "optB88-vdW": 0.0, "RPBE": 0.0}, {"member": "δ-Ni₂Si(100)", "note": "Any metal from the precursor by itself grows at this compound face's rates, though it would soon cover the face, so such growth may be false. As the precursor lands, a ligand already lets go of much of its hold on the metal, so its binding includes that, and its first barriers aren't those of the whole molecule. Whether a search finds such a form is partly chance, and can make similar precursors' binding differ by over 2 eV. The precursor's carbon has no sink in the model's main runs, so any that stays shuts the face, and limits the growth by assumption. A lack of deposition by the precursor alone, or a window's upper end, is therefore no sign that it's stable. In the other limit, if its carbon can also become graphite with no barrier, which may be too easy, the precursor alone first goes on depositing at 125 °C in rev-vdW-DF2. Only bare C atoms and chains become graphite, so any other fragments can jam the face, and delay that by over 100 K. Growth counts as self-limited at 150 °C in optB88-vdW, though it's unlimited at a lower temperature. Only thresholds tell the two apart, so it may still rise in step with the dose. In rev-vdW-DF2 at 175 to 300 °C a dose converts or removes nearly all of the main solid in the one layer within reach, so with a deeper reach it might go on. Near or below the simulated amounts of Si*, DFT's layers rebuild the face or react, so their saturation is unsure, and a real face may go on reacting.", "rev-vdW-DF2": 0.0, "r²SCAN+rVV10": 0.0, "optB88-vdW": 0.0, "RPBE": 0.0}], "agreement": {"margin": 25.0, "all methods but RPBE": {"on_each_member's_sign": {"agree": 0, "disagree": 0, "too_close_to_tell": 4}, "on_each_pair's_order": {"agree": 0, "disagree": 0, "too_close_to_tell": 6}}, "all methods": {"on_each_member's_sign": {"agree": 0, "disagree": 0, "too_close_to_tell": 4}, "on_each_pair's_order": {"agree": 0, "disagree": 0, "too_close_to_tell": 6}}, "r²SCAN+rVV10 against rev-vdW-DF2": {"on_each_member's_sign": {"agree": 0, "disagree": 0, "too_close_to_tell": 4}, "on_each_pair's_order": {"agree": 0, "disagree": 0, "too_close_to_tell": 6}, "mean_difference": 6.25, "mean_absolute_difference_as_percent_of_the_mean_size": null, "mean_absolute_difference_in_changes_between_members_as_percent_of_their_mean_size": null}, "optB88-vdW against rev-vdW-DF2": {"on_each_member's_sign": {"agree": 0, "disagree": 0, "too_close_to_tell": 4}, "on_each_pair's_order": {"agree": 0, "disagree": 0, "too_close_to_tell": 6}, "mean_difference": 6.25, "mean_absolute_difference_as_percent_of_the_mean_size": null, "mean_absolute_difference_in_changes_between_members_as_percent_of_their_mean_size": null}, "RPBE against rev-vdW-DF2": {"on_each_member's_sign": {"agree": 0, "disagree": 0, "too_close_to_tell": 4}, "on_each_pair's_order": {"agree": 0, "disagree": 0, "too_close_to_tell": 6}, "mean_difference": 6.25, "mean_absolute_difference_as_percent_of_the_mean_size": null, "mean_absolute_difference_in_changes_between_members_as_percent_of_their_mean_size": null}}}]}